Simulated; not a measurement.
{"reaction": "MoO2(CH3)Cl + Al(CH3)3 → MoO2(CH3)2 + Al(CH3)2Cl", "what": "Exchange of ligands in the gas: Cl on Mo changes places with CH3 on the Al of Al(CH3)3.", "about": "One reaction of two uncharged molecules in the gas. The first is a precursor for atomic layer or chemical vapour deposition, a fragment of one or the product of its earlier exchanges, and the other a co-reactant, etchant, by-product or radical that it may meet. Such reactions run where doses overlap, and are only analogues of those on a surface. The reaction was listed by rule, so the same pair may react faster in another way, and its molecules may never have been made. Each is taken as a monomer, though some, such as BH3 and many of Al's, dimerise. Formulas show which atoms are joined, and no multiple bonds.", "method": {"program": "PySCF 2.15.1, in Gaussian basis sets with density fitting. Elements beyond Kr have scalar-relativistic core potentials, and lighter ones no relativity.", "search": "The learned potential OrbMol-v2 searched each molecule's shapes, conformers and spins. It sought the path from random guesses with the bonds half made, and by drawing the free molecules together, and followed each saddle down on both sides. Isomers of one complex are taken to interconvert freely.", "structures": "The lowest few forms of each molecule and the lowest path's saddles were relaxed in ωB97X-D3(BJ), in def2-TZVP with def2-SVP on C and H. So were that path's intermediates, and the reactants' complex and the deepest one where the potential binds them by over 34 kJ/mol, in one whole spin. That functional also gave the harmonic vibrations (by finite differences), the dipoles, the Mayer bond orders and the Hirshfeld charges, whose free atoms are spherical, spin-restricted Hartree–Fock ones.", "energies": "Single points on those structures in def2-TZVPD, with no counterpoise correction. ωB97M-V is the main method, and each molecule has the spin that is lowest in it. Open shells are unrestricted, and so is a singlet saddle, pair's complex or molecule with a partly filled d shell, where ωB97X-D3(BJ) finds that lower. Those states were tested for stability only in that functional, from which the others start. The d⁰ molecules of Cr, Ru and Os were tested too, unless a doubt says otherwise, but are taken as open shells only where all four functionals prefer that by 8 kJ/mol or more, since exact exchange favours it. Other singlet molecules are restricted and untested. r²SCAN has no exact exchange, and usually puts barriers too low. Spin–orbit coupling is left out, but for the levels of free O, OH and halogen atoms, which are from separate first-order PBE0 runs in our DFT code.", "CCSD(T)": "On restricted Hartree–Fock orbitals with a frozen core, in def2-TZVPP, plus MP2's change on going to def2-QZVPP. It isn't extrapolated to a complete basis. Transition metals' outer s and p shells, and the d shells of Ga to Br and In to I, are correlated in these valence bases with no counterpoise correction, which overbinds their saddles and complexes (by up to 26 kJ/mol, or 39%, in a few tests in MP2).", "thermal_terms": "Ideal gases at 1 bar, of rigid rotors with unscaled harmonic vibrations, each in one conformer. The entropy of modes under about 100 cm⁻¹ is damped by Grimme's formula. All the methods share these terms.", "rates": "Transition-state theory from the free reactants over each saddle, with Eckart's tunnelling. That is in series with their meeting, as hard spheres 5 Å across, and with the products' parting, by detailed balance with such a meeting (or for a single product, with its falling apart at kT/h). They're forward rates, in the limit of high pressure, with any complex in a steady state. An error of 10 kJ/mol changes one eightfold at 300 °C. The shared entropies' error can be tenfold too, and isn't in the spread."}, "known_errors": ["Against measurements on small molecules, ωB97M-V missed three of our five marks. Its reaction enthalpies are off by 7 kJ/mol on average (8%) in 27 cases with no transition metal, which passed, and by 20 (24%) in 14 with one, which missed. Its 16 rates of abstraction are off threefold on average, which passed. Its 12 other rates are off twentyfold, and their changes between like cases by 106%, which missed. The worst are its only two of transition metals: Ti(NMe2)4 with NH3 is ten million times too slow, for no known reason, and Fe(CO)4 with H2, which changes spin, 20,000 times too fast. Its 20 activation energies are off by 7 kJ/mol (42%), which missed. In that order CCSD(T), which lacks that Ti case, is off by 6%, 16%, elevenfold, eightfold and 21%. Four more cases have no calculated rate. Nearly all the rates are of silanes and germanes, and none is of Mo, W, Ru, Rh or Ir, nor of an exchange between centres, a silylation, an addition to an oxo or a transfer of O.", "In 47 random cases with a rate, most of them small, a separate search from other random starts gave one over ten times higher in 1 (2%), by 300,000 times, and over ten times lower in 2.", "DFT refines only the potential's lowest saddle for a stage, unless that fails. "], "molecules": {"MoO2(CH3)Cl": {"spin": "singlet", "reacting_bonds": ["Mo–Cl 2.25 Å, order 0.98"], "charges_e": ["Mo +0.89"], "dipole_D": 2.48, "symmetry_number": 1}, "Al(CH3)3": {"spin": "singlet", "reacting_bonds": ["Al–C 1.96 Å, order 1.05"], "dipole_D": 0.01, "symmetry_number": 6}, "MoO2(CH3)2": {"spin": "singlet", "reacting_bonds": ["Mo–C 2.10 Å, order 1.03"], "charges_e": ["Mo +0.90"], "dipole_D": 3.41, "symmetry_number": 2}, "Al(CH3)2Cl": {"spin": "singlet", "reacting_bonds": ["Al–Cl 2.11 Å, order 1.14"], "charges_e": ["Al +0.58"], "dipole_D": 2.18, "symmetry_number": 2}}, "reaction_enthalpy_at_298_K_kJ_mol": {"ωB97M-V": -34.3, "PW6B95-D3(BJ)": -30.9, "PBE0-D3(BJ)": -31.6, "r²SCAN-D4": -29.6, "CCSD(T)": -29.6, "range": "4.7 kJ/mol, 15% of their mean size", "signs": "agree"}, "of_which_zero_point_kJ_mol": 0.3, "reaction_entropy_at_298_K_J_mol_K": 3.0, "ωB97M-V_reaction_free_energy_at_1_bar_kJ_mol": {"100 °C": -35.5, "200 °C": -35.8, "300 °C": -36.1, "400 °C": -36.4}, "paths": [{"whole_spin": "singlet", "tries": 128, "path": "The lowest that one search found. A lower one may exist.", "another_search": "Those tries were in two searches, and the other's path is 1.7 powers of ten slower at 300 °C in ωB97M-V.", "stages": [{"saddle_between": "the reactants' complex and the products' complex, by descents in DFT", "imaginary_mode_cm-1": "60i", "enthalpy_over_the_free_reactants_at_298_K_kJ_mol": {"ωB97M-V": -80.7, "PW6B95-D3(BJ)": -79.5, "PBE0-D3(BJ)": -76.6, "r²SCAN-D4": -72.2, "CCSD(T)": -77.7, "range": "8.5 kJ/mol, 11% of their mean size", "signs": "agree"}, "of_which_zero_point_kJ_mol": 11.2, "entropy_at_298_K_J_mol_K": -194.8, "parting": ["Mo–Cl 2.41 Å, order 0.94", "Al–C 3.36 Å, order 0.03"], "forming": ["Mo–C 2.14 Å, order 1.08", "Al–Cl 3.99 Å, order 0.00"], "other_bonds_between_the_two": ["O–Al 1.76 Å, order 0.88"], "charge_on_the_first_reactants_atoms_e": -0.22, "structure_Å": "Mo 0.00 0.00 0.00; C -0.67 2.00 -0.26; H 0.27 2.54 -0.48; H -1.38 2.06 -1.09; H -1.13 2.40 0.65; Cl -2.40 -0.16 0.11; O 1.16 0.44 1.10; O 0.60 -0.62 -1.58; Al 0.07 -2.12 -2.33; C 1.23 -3.64 -2.01; H 2.27 -3.34 -1.81; H 0.88 -4.20 -1.12; H 1.22 -4.35 -2.85; C -1.55 -1.99 -3.36; H -1.43 -1.30 -4.21; H -1.89 -2.96 -3.76; H -2.36 -1.58 -2.73; C -0.37 -1.86 1.00; H -1.05 -2.52 0.45; H -0.80 -1.67 1.99; H 0.63 -2.32 1.10"}], "lowest_complexes_found": [{"what": "the products' complex", "enthalpy_over_the_free_reactants_at_298_K_kJ_mol": {"ωB97M-V": -157.9, "PW6B95-D3(BJ)": -159.0, "PBE0-D3(BJ)": -155.2, "r²SCAN-D4": -154.5, "range": "4.5 kJ/mol, 3% of their mean size", "signs": "agree"}, "entropy_at_298_K_J_mol_K": -192.0, "parting": ["Mo–Cl 2.68 Å, order 0.52", "Al–C 4.03 Å, order 0.00"], "forming": ["Mo–C 2.09 Å, order 1.14", "Al–Cl 2.29 Å, order 0.59"], "other_bonds_between_the_two": ["O–Al 1.86 Å, order 0.63"], "charge_on_the_first_reactants_atoms_e": 0.02}, {"what": "the reactants' complex", "enthalpy_over_the_free_reactants_at_298_K_kJ_mol": {"ωB97M-V": -81.3, "PW6B95-D3(BJ)": -84.4, "PBE0-D3(BJ)": -81.7, "r²SCAN-D4": -80.3, "range": "4.1 kJ/mol, 5% of their mean size", "signs": "agree"}, "entropy_at_298_K_J_mol_K": -195.4, "parting": ["Mo–Cl 2.36 Å, order 0.98", "Al–C 2.35 Å, order 0.26"], "forming": ["Mo–C 2.24 Å, order 0.92", "Al–Cl 4.34 Å, order 0.00"], "other_bonds_between_the_two": ["O–Al 1.80 Å, order 0.76"], "charge_on_the_first_reactants_atoms_e": -0.13}]}], "rates": {"caution": "Some of these results are doubtful; see the notes after them.", "°C": [100, 200, 300, 400], "log10_rate_constant_cm3_per_molecule_and_s": {"ωB97M-V": [-9.5, -9.5, -9.6, -10.1], "PW6B95-D3(BJ)": [-9.5, -9.5, -9.6, -10.2], "PBE0-D3(BJ)": [-9.5, -9.5, -9.7, -10.4], "r²SCAN-D4": [-9.5, -9.5, -10.0, -10.7], "CCSD(T)": [-9.5, -9.5, -9.7, -10.3], "range": [0.0, 0.0, 0.4, 0.6]}, "ωB97M-V_log10_chance_per_collision": [0.0, 0.0, -0.2, -0.7], "ωB97M-V_limited_at_300_°C_by": "the reactants' meeting, so this is only a ceiling, and the need to line up can make the real rate far lower", "ωB97M-V_tunnelling_factor_at_the_highest_saddle": [1.0, 1.0, 1.0, 1.0], "notes_on_the_results": {"caution": ["The other search's path has a saddle, whose enthalpy in ωB97M-V is -50 kJ/mol over the free reactants, and gives a log10 rate constant of -11.3 at 300 °C. The path here may go through as narrow a pass, whose entropy its ceiling leaves out, so the real rate may be as low as that."]}}, "doubts": ["Some of these results are doubtful; see the notes after them."], "notes_on_the_results": {"doubts": ["Its highest saddle lies below the free reactants in electronic energy, where transition-state theory overstates the rate. No barrier was sought on the way into the complex before it.", "The other search's path has a saddle, whose enthalpy in ωB97M-V is -50 kJ/mol over the free reactants, and gives a log10 rate constant of -11.3 at 300 °C. The path here may go through as narrow a pass, whose entropy its ceiling leaves out, so the real rate may be as low as that."]}, "run_times": ["search over shapes, conformers and spins, with the learned potential OrbMol-v2, 4 runs (8 to 13 atoms): 26 to 32 s each on 4 vCPUs (AMD EPYC, Intel Xeon).", "ωB97X-D3(BJ) relaxations and vibrations, and single points in four functionals, in PySCF, 2 runs (8 to 11 atoms): 196 to 256 s each on 8 vCPUs (AMD EPYC, Intel Xeon).", "ωB97X-D3(BJ) relaxations and vibrations, and single points in four functionals, in PySCF, 2 runs (10 to 13 atoms): 141 to 320 s each on 4 vCPUs (AMD EPYC).", "search for a reaction's path, with the learned potential OrbMol-v2, 2 runs (21 atoms): 666 to 1,387 s each on 16 vCPUs (AMD EPYC, Intel Xeon).", "ωB97X-D3(BJ) single points along a path, and a saddle search from its top, in PySCF (21 atoms): 8,235 s on 8 vCPUs (AMD EPYC).", "ωB97X-D3(BJ) relaxation of a complex, its vibrations, and single points in four functionals, in PySCF, 2 runs (21 atoms): 2,410 to 2,734 s each on 8 vCPUs (AMD EPYC).", "CCSD(T) in a triple-zeta basis, and MP2 in that and a quadruple-zeta one, in PySCF, 2 runs (21 atoms): 7,620 to 11,157 s each on 32 vCPUs (AMD EPYC, Intel Xeon).", "ωB97X-D3(BJ) saddle search and vibrations, and single points in four functionals, in PySCF, 2 runs (21 atoms): 3,289 to 10,525 s each on 8 vCPUs (AMD EPYC, Intel Xeon).", "CCSD(T) in a triple-zeta basis, and MP2 in that and a quadruple-zeta one, in PySCF, 3 runs (8 to 13 atoms): 167 to 600 s each on 8 vCPUs (AMD EPYC).", "CCSD(T) in a triple-zeta basis, and MP2 in that and a quadruple-zeta one, in PySCF (11 atoms): 1,019 s on 16 vCPUs (AMD EPYC)."]}